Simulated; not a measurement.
{"material": "Pnma PtGe(101) on I-42m Cu₂CdSnTe₄(101)", "family": "metals on semiconductors and insulators", "design": {"substrate": "Cu2CdSnTe4", "film": "PtGe", "fit": 1}, "method": "One abrupt interface between two stoichiometric slabs in vacuum, at 0 K, with the film strained to the substrate. Indices are on the axes of each space group's standard setting. Each crystal was relaxed beforehand in r²SCAN+rVV10 in VASP. The learned potential PET-MAD ranked its faces and endings, and with D3 chose the arrangement, and but for magnetic metals and some other magnets set the film's thinning and inner displacements and each slab's far face, which DFT holds as they are. r²SCAN+rVV10 in our DFT code (PAW, 480 eV, dipole correction) relaxed up to 6 Å on each side of the interface, and the same atoms of each slab alone, for up to three pairs of endings. The values are those of the pair with the highest work of separation less the cost of its two cuts, which is the potential's less what the bare slabs gain in DFT. Band edges are those of the unstrained bulk crystals in HSE06, plus any spin–orbit shift from r²SCAN in VASP, lined up by the atoms' potentials in each slab's middle, and followed to the interface along any field there.", "check_against_measurements": {"summary": "The barriers were compared with published measurements on 249 pairs, whatever face was measured and with a pair's two barriers related by its measured gap, and were 0.45 eV off for electrons and 0.53 for holes (root mean square), with the largest misses on wide gaps. Their differences between two substrates under one metal beat predicting none, though for electrons only narrowly without the gaps of over 5 eV, but those between two metals on one substrate didn't: they were 0.44 eV off against 0.38, though 70% of those measured at 0.2 eV or more had the right sign. The works were compared with those of 62 pairs, mostly from liquid drops on ceramics or glass and then raised by 28% (the median by which the solid metals' calculated surface energies exceed their liquids' measured surface tensions), and were 0.76 J/m² too high on average, most of all on nitrides, SiC and diamond, and their differences were worse than predicting none (1.04 against 0.54 J/m²). The dipole is unchecked. Where two metals' barriers were calculated to differ by 0.65 eV or more, the measured difference was typically a third of that, so a ranking of metals is the calculation's, and may not hold in real contacts. The 25 electron barriers that were calculated at 0.6 eV or less, with 1.5 eV or more for holes, were 0.5 eV too low on average. About a fifth of the library was added after this comparison: most of its magnets, ordered alloys and semimetals, every crystal of over 24 atoms, and those with Pr, Nd or a noble gas. Eleven electron barriers with those metals, seven of them Cr's, were then 0.77 eV off, or 0.43 without Cr on BN, which was 2.2 eV too low. Three more were stopped unfinished.", "properties": {"electron barrier": {"bar": "missed, with an error in a change of substrate of 0.63 eV, against a bar of 0.40 and 1.31 for predicting no change", "least_change_taken_as_resolved": "0.65 eV"}, "hole barrier": {"bar": "missed, with an error in a change of substrate of 0.80 eV, against a bar of 0.40 and 1.71 for predicting no change", "least_change_taken_as_resolved": "0.8 eV"}}, "failed": {"a barrier's change between two metals on one substrate": "an error of 0.44 eV, against a bar of 0.40 and 0.38 for predicting no change", "work of separation": "an error in a change of 1.04 J/m², against a bar of 0.45 and 0.54 for predicting no change"}}, "known_limit": "Against measurements of liquid metals on crystals with a gap, this method's works of separation did worse than predicting no change. They are those of ideal, clean faces, and can be many times the measured ones, above all on diamond, SiC and nitrides. Our DFT code often warns that a k-mesh, which is shifted off Γ, lacks the crystal's symmetry. For 107 bulk crystals with that warning, the HSE06 gaps were within 0.1 eV of VASP's. Its effect on the slabs is untested.", "warnings": ["Spin–orbit coupling may close or invert Cu₂CdSnTe₄'s gap, which these edges don't allow for, so they may be out by a few tenths of an eV.", "Nothing tests how far the two crystals would react in time, or whether this interface could be grown. Other faces, endings or oxygen contents can give very different values."], "caution": "Some of these results are doubtful; see the notes after them.", "substrate": {"formula": "Cu2CdSnTe4", "space_group": "I-42m", "lattice_lengths_A": [6.214, 6.214, 12.35], "face": "(101)", "cells_in_the_ending": 1, "outer_planes_before_relaxing": "Te, Sn at 0.6 Å, Te at 1.2 Å, Cu at 2.0 Å", "on_the_relaxed_bare_face": "each element's outermost atom lies at a depth of 0.0 Å for Sn, 0.0 Å for Te, 1.8 Å for Cu and 3.2 Å for Cd", "hse06_gap_eV": 0.51, "r2scan_rvv10_gap_without_spin_orbit_coupling_eV": 0.17, "spin_orbit_coupling_included": true, "bare_ionisation_energy_eV": 5.15, "bare_electron_affinity_eV": 4.64}, "film": {"formula": "PtGe", "space_group": "Pnma", "lattice_lengths_A": [5.757, 3.713, 6.092], "face": "(101)", "cells_in_the_ending": 1, "outer_planes_before_relaxing": "Pt₂Ge, Ge at 0.9 Å, Ge at 1.7 Å, Pt₂Ge at 2.5 Å", "on_the_relaxed_bare_face": "each element's outermost atom lies at a depth of 0.0 Å for Ge and 0.2 Å for Pt", "note": "The lattice lengths are the unstrained crystal's, and the bare levels the strained film's.", "bare_work_function_eV": 4.96}, "fit": "4 cells of PtGe(101) on 3 of Cu₂CdSnTe₄(101), with [010] along [11-1], in 128.9 Å² and 192 atoms; the film is strained by +2.1% and +1.4% in the plane and −1.4% along its normal", "values": {"electron_barrier_eV": 0.31, "hole_barrier_eV": 0.2, "work_of_separation_J_per_m2": 1.46, "shortest_distance_across_A": 2.57, "interface_dipole_eV": 0.01}, "standard_errors": {}, "definitions": {"electron_barrier_eV": "The substrate's conduction edge less the Fermi level.", "hole_barrier_eV": "The Fermi level less the substrate's valence edge.", "work_of_separation_J_per_m2": "The energy to part the interface into two relaxed slabs, with the film still strained.", "shortest_distance_across_A": "The shortest distance between an atom of the substrate and one of the film.", "interface_dipole_eV": "How far joining raises the film's levels against the substrate's, from where a common vacuum level puts them."}, "search": ["the learned potential PET-MAD, with D3's dispersion, relaxed 64 placings of 4 pairs of endings, and has a work of separation of 1.42 J/m² for this one", "Cu₂CdSnTe₄ ends, before relaxing and in one cell of its face, in Te, Sn at 0.6 Å, Te at 1.2 Å, Cu at 2.0 Å", "PtGe ends, before relaxing and in one cell of its face, in Pt₂Ge, Ge at 0.9 Å, Ge at 1.7 Å, Pt₂Ge at 2.5 Å"], "other_endings": ["in the same DFT with Cu₂CdSnTe₄ ending in Cu, Te at 0.8 Å, Cd at 1.4 Å, Te at 2.0 Å, which ranks 0.08 J/m² behind: electron barrier 0.20 eV, hole barrier 0.31 eV, dipole +0.09 eV and work of separation 1.39 J/m², with a bare ionisation energy of 5.18 eV for Cu₂CdSnTe₄ and Ge–Cu nearest across (its joined cell's furthest atom, of Cd, moved 1.49 Å; less sure, for a rearranged joined cell and a rearranged bare slab)", "in the same DFT with PtGe ending in Ge, Pt₂Ge at 0.8 Å, Pt₂Ge at 2.5 Å, which ranks 0.34 J/m² behind: electron barrier 0.19 eV, hole barrier 0.32 eV, dipole +0.26 eV and work of separation 1.12 J/m², with a bare work function of 5.09 eV for PtGe and Pt–Sn nearest across (its joined cell's furthest atom, of Ge, moved 2.01 Å; less sure, for charge in r²SCAN's own bands and a rearranged joined cell)"], "bonding": "shortest distance across 2.57 Å (Pt–Sn, the film's atom first); contacts within 1.17 times their covalent radii and 0.7 Å of both atoms' shortest: Pt–Sn 3.9 per nm² at 2.57–2.87 Å, Pt–Te 4.7 per nm² at 2.61–2.76 Å, Ge–Te 2.3 per nm² at 2.61–2.93 Å, Ge–Sn 0.8 per nm² at 2.96 Å", "structure": {"cell_A": [[-3.107, 6.913, 0.0], [-15.534, -6.913, 0.0], [0.0, 0.0, 48.0]], "symbols": "Cu Te Cd Te Cu Te Sn Te Cu Te Cd Te Cu Te Sn Te Cu Te Cd Te Cu Te Sn Te Cu Te Cd Te Cu Te Sn Te Cu Te Cd Te Cu Te Sn Te Cu Te Cd Te Cu Te Sn Te Cu Te Cd Te Cu Te Sn Te Cu Te Cd Te Cu Te Sn Te Cu Te Cd Te Cu Te Sn Te Cu Te Cd Te Cu Te Sn Te Cu Te Cd Te Cu Te Sn Te Cu Te Cd Te Cu Te Sn Te Pt Pt Ge Ge Ge Ge Pt Pt Pt Pt Ge Ge Ge Ge Pt Pt Pt Pt Ge Ge Ge Ge Pt Pt Pt Pt Ge Ge Ge Ge Pt Pt Pt Pt Ge Ge Ge Ge Pt Pt Pt Pt Ge Ge Ge Ge Pt Pt Pt Pt Ge Ge Ge Ge Pt Pt Pt Pt Ge Ge Ge Ge Pt Pt Pt Pt Ge Ge Ge Ge Pt Pt Pt Pt Ge Ge Ge Ge Pt Pt Pt Pt Ge Ge Ge Ge Pt Pt Pt Pt Ge Ge Ge Ge Pt Pt", "substrate_atoms": 96, "positions_from_the_learned_potential_A": [[-5.93, -1.01, 8.09], [-10.38, 0.39, 7.23], [-5.61, 2.09, 8.79], [-4.8, 4.84, 9.1], [-3.33, -0.04, 9.62], [-7.81, 1.74, 10.53], [-9.3, 4.05, 11.15], [-4.68, -0.6, 11.75], [-6.21, 1.29, 12.53], [-10.86, 3.18, 13.31], [-6.21, 5.45, 13.92], [-7.75, 0.81, 14.53], [-9.32, 2.69, 15.31], [-7.78, 4.58, 16.11], [-6.21, -0.07, 16.7], [-10.89, 2.19, 17.28], [-6.21, 4.09, 18.08], [-4.65, 5.97, 18.86], [-9.32, 1.33, 19.47], [-7.75, 3.6, 20.08], [-6.21, -1.43, 20.86], [-10.89, 0.46, 21.66], [-6.21, 2.72, 22.25], [-4.67, 4.98, 22.83], [-3.06, -0.01, 23.6], [-7.82, 1.89, 24.36], [-9.51, 4.04, 25.12], [-4.73, -0.66, 25.44], [-5.9, 1.48, 25.99], [-8.08, -3.3, 27.46], [-4.13, -1.73, 28.05], [-6.93, 1.06, 28.24], [-2.83, 5.9, 8.09], [-4.16, 0.39, 7.23], [-14.93, -4.82, 8.79], [-14.12, -2.07, 9.1], [-15.76, -0.04, 9.62], [-1.6, 1.74, 10.53], [-3.08, 4.05, 11.15], [-17.11, -0.6, 11.75], [-15.53, -5.62, 12.53], [-4.65, 3.18, 13.31], [-15.53, -1.47, 13.92], [-1.54, 0.81, 14.53], [-3.11, 2.69, 15.31], [-17.1, -2.33, 16.11], [-3.11, 6.84, 16.7], [-4.67, 2.19, 17.28], [-15.53, -2.83, 18.08], [-13.97, -0.94, 18.86], [-3.11, 1.33, 19.47], [-17.07, -3.31, 20.08], [-3.11, 5.48, 20.86], [-4.67, 0.46, 21.66], [-15.53, -4.19, 22.25], [-13.99, -1.93, 22.83], [-15.5, -0.0, 23.64], [-1.47, 1.84, 24.45], [-2.97, 4.19, 24.94], [-16.82, -0.69, 25.79], [-15.34, -5.72, 26.34], [-4.83, 3.57, 26.92], [-16.35, -2.23, 28.26], [-1.72, 0.08, 27.76], [-12.15, -1.01, 8.09], [-16.59, 0.39, 7.23], [-11.82, 2.09, 8.79], [-7.91, -2.07, 9.1], [-9.54, -0.04, 9.62], [-14.02, 1.74, 10.53], [-12.4, -2.86, 11.15], [-10.89, -0.6, 11.75], [-12.43, 1.29, 12.53], [-13.97, -3.74, 13.31], [-9.32, -1.47, 13.92], [-13.97, 0.81, 14.53], [-12.43, -4.22, 15.31], [-10.89, -2.33, 16.11], [-12.43, -0.07, 16.7], [-13.99, -4.72, 17.28], [-9.32, -2.83, 18.08], [-7.75, -0.94, 18.86], [-15.53, 1.33, 19.47], [-10.86, -3.31, 20.08], [-12.43, -1.43, 20.86], [-17.1, 0.46, 21.66], [-12.43, 2.72, 22.25], [-7.78, -1.93, 22.83], [-9.29, -0.04, 23.58], [-11.02, -4.86, 24.37], [-12.58, -2.58, 25.29], [-10.89, -0.26, 25.53], [-12.39, 1.75, 26.2], [-14.05, -3.82, 27.48], [-9.29, -0.69, 27.78], [-13.9, 0.34, 27.85], [-12.43, -3.42, 40.53], [-0.07, 0.01, 40.53], [-10.16, -4.47, 40.77], [-13.31, -5.88, 40.12], [-16.19, -5.09, 39.08], [-11.62, -3.05, 38.29], [-13.98, -4.09, 38.21], [-9.33, -4.1, 38.17], [-16.18, -5.08, 36.58], [-11.54, -5.08, 36.59], [-13.84, -6.11, 36.53], [-9.22, -4.04, 35.74], [-12.09, -3.26, 34.95], [-15.22, -4.65, 34.22], [-9.8, -2.22, 34.09], [-12.88, -5.7, 34.13], [-12.01, -3.23, 32.48], [-15.15, -6.59, 32.58], [-9.63, -4.23, 32.36], [-12.79, -5.67, 31.63], [-15.68, -4.84, 30.68], [-11.04, -2.86, 30.05], [-13.36, -3.84, 30.06], [-8.67, -3.78, 30.13], [-4.66, 0.04, 40.53], [-7.84, -3.45, 40.53], [-2.39, -1.02, 40.77], [-5.55, -2.43, 40.12], [-8.42, -1.63, 39.08], [-3.85, 0.41, 38.29], [-6.21, -0.64, 38.21], [-1.56, -0.65, 38.17], [-8.41, -1.62, 36.58], [-3.78, -1.63, 36.59], [-6.07, -2.65, 36.53], [-1.45, -0.58, 35.74], [-4.33, 0.2, 34.95], [-7.48, -1.21, 34.18], [-2.05, 1.24, 34.1], [-5.11, -2.22, 34.14], [-4.23, 0.23, 32.48], [-7.27, -3.2, 32.54], [-1.92, -0.82, 32.41], [-4.98, -2.18, 31.64], [-7.81, -1.38, 30.78], [-3.27, 0.87, 29.95], [-5.56, -0.32, 30.03], [-0.94, -0.39, 30.21], [-13.98, 0.04, 40.53], [-1.63, 3.46, 40.53], [-11.71, -1.02, 40.77], [-14.87, -2.43, 40.12], [-17.74, -1.63, 39.08], [-13.17, 0.41, 38.29], [-15.53, -0.64, 38.21], [-10.88, -0.65, 38.17], [-17.74, -1.62, 36.58], [-13.1, -1.63, 36.59], [-15.39, -2.65, 36.53], [-10.77, -0.58, 35.74], [-13.65, 0.2, 34.95], [-16.8, -1.19, 34.2], [-11.36, 1.24, 34.09], [-14.42, -2.2, 34.15], [-13.55, 0.26, 32.41], [-16.62, -3.21, 32.62], [-11.21, -0.78, 32.43], [-14.37, -2.2, 31.64], [-17.29, -1.37, 30.92], [-12.43, 0.7, 29.98], [-15.15, -0.51, 30.05], [-10.21, -0.48, 30.19], [-6.21, 3.5, 40.53], [-9.39, 0.01, 40.53], [-3.94, 2.44, 40.77], [-7.1, 1.03, 40.12], [-9.98, 1.82, 39.08], [-5.41, 3.86, 38.29], [-7.76, 2.82, 38.21], [-3.12, 2.81, 38.17], [-9.97, 1.83, 36.58], [-5.33, 1.83, 36.59], [-7.62, 0.81, 36.53], [-3.01, 2.87, 35.74], [-5.88, 3.66, 34.95], [-9.03, 2.26, 34.2], [-3.58, 4.71, 34.11], [-6.68, 1.21, 34.18], [-5.79, 3.66, 32.52], [-8.83, 0.31, 32.52], [-3.42, 2.69, 32.36], [-6.56, 1.31, 31.69], [-9.44, 2.07, 30.65], [-4.73, 4.08, 29.77], [-7.15, 3.09, 30.02], [-2.44, 3.2, 30.11]], "relaxed_positions_A": [[-5.93, -1.01, 8.09], [-10.38, 0.39, 7.23], [-5.61, 2.09, 8.79], [-4.8, 4.84, 9.1], [-3.33, -0.04, 9.62], [-7.81, 1.74, 10.53], [-9.3, 4.05, 11.15], [-4.68, -0.6, 11.75], [-6.21, 1.29, 12.53], [-10.86, 3.18, 13.31], [-6.21, 5.45, 13.92], [-7.75, 0.81, 14.53], [-9.32, 2.69, 15.31], [-7.78, 4.58, 16.11], [-6.21, -0.07, 16.7], [-10.89, 2.19, 17.28], [-6.21, 4.09, 18.08], [-4.65, 5.97, 18.86], [-9.32, 1.33, 19.47], [-7.75, 3.6, 20.08], [-6.21, -1.43, 20.86], [-10.89, 0.46, 21.66], [-6.21, 2.72, 22.25], [-4.67, 4.98, 22.83], [-3.05, -0.01, 23.6], [-7.82, 1.9, 24.38], [-9.51, 4.06, 25.12], [-4.72, -0.64, 25.46], [-5.87, 1.51, 25.97], [-8.09, -3.28, 27.46], [-4.07, -1.72, 28.07], [-6.9, 1.07, 28.22], [-2.83, 5.9, 8.09], [-4.16, 0.39, 7.23], [-14.93, -4.82, 8.79], [-14.12, -2.07, 9.1], [-15.76, -0.04, 9.62], [-1.6, 1.74, 10.53], [-3.08, 4.05, 11.15], [-17.11, -0.6, 11.75], [-15.53, -5.62, 12.53], [-4.65, 3.18, 13.31], [-15.53, -1.47, 13.92], [-1.54, 0.81, 14.53], [-3.11, 2.69, 15.31], [-17.1, -2.33, 16.11], [-3.11, 6.84, 16.7], [-4.67, 2.19, 17.28], [-15.53, -2.83, 18.08], [-13.97, -0.94, 18.86], [-3.11, 1.33, 19.47], [-17.07, -3.31, 20.08], [-3.11, 5.48, 20.86], [-4.67, 0.46, 21.66], [-15.53, -4.19, 22.25], [-13.99, -1.93, 22.83], [-15.5, -0.01, 23.64], [-1.46, 1.82, 24.45], [-2.94, 4.19, 24.9], [-16.82, -0.71, 25.81], [-15.32, -5.74, 26.36], [-4.83, 3.61, 26.88], [-16.31, -2.27, 28.28], [-1.74, 0.15, 27.74], [-12.15, -1.01, 8.09], [-16.59, 0.39, 7.23], [-11.82, 2.09, 8.79], [-7.91, -2.07, 9.1], [-9.54, -0.04, 9.62], [-14.02, 1.74, 10.53], [-12.4, -2.86, 11.15], [-10.89, -0.6, 11.75], [-12.43, 1.29, 12.53], [-13.97, -3.74, 13.31], [-9.32, -1.47, 13.92], [-13.97, 0.81, 14.53], [-12.43, -4.22, 15.31], [-10.89, -2.33, 16.11], [-12.43, -0.07, 16.7], [-13.99, -4.72, 17.28], [-9.32, -2.83, 18.08], [-7.75, -0.94, 18.86], [-15.53, 1.33, 19.47], [-10.86, -3.31, 20.08], [-12.43, -1.43, 20.86], [-17.1, 0.46, 21.66], [-12.43, 2.72, 22.25], [-7.78, -1.93, 22.83], [-9.28, -0.02, 23.56], [-11.01, -4.86, 24.37], [-12.58, -2.55, 25.31], [-10.87, -0.24, 25.54], [-12.38, 1.76, 26.2], [-14.01, -3.84, 27.47], [-9.29, -0.68, 27.8], [-13.88, 0.3, 27.8], [-12.45, -3.42, 40.52], [-0.1, 0.0, 40.52], [-10.18, -4.48, 40.76], [-13.34, -5.89, 40.11], [-16.21, -5.09, 39.07], [-11.65, -3.06, 38.28], [-14.0, -4.1, 38.2], [-9.36, -4.11, 38.16], [-16.21, -5.08, 36.57], [-11.57, -5.09, 36.58], [-13.86, -6.11, 36.52], [-9.24, -4.04, 35.73], [-12.12, -3.26, 34.94], [-15.24, -4.65, 34.2], [-9.79, -2.21, 34.07], [-12.89, -5.69, 34.07], [-12.02, -3.21, 32.5], [-15.21, -6.62, 32.58], [-9.67, -4.24, 32.34], [-12.81, -5.69, 31.59], [-15.65, -4.84, 30.7], [-11.03, -2.83, 30.05], [-13.32, -3.82, 30.07], [-8.68, -3.81, 30.11], [-4.68, 0.03, 40.52], [-7.86, -3.46, 40.52], [-2.41, -1.02, 40.76], [-5.57, -2.43, 40.11], [-8.45, -1.64, 39.07], [-3.88, 0.4, 38.28], [-6.23, -0.64, 38.2], [-1.59, -0.65, 38.16], [-8.44, -1.63, 36.57], [-3.8, -1.63, 36.58], [-6.09, -2.66, 36.52], [-1.48, -0.59, 35.73], [-4.35, 0.19, 34.94], [-7.48, -1.21, 34.18], [-2.05, 1.24, 34.09], [-5.13, -2.23, 34.09], [-4.24, 0.22, 32.49], [-7.33, -3.22, 32.52], [-1.94, -0.82, 32.38], [-5.03, -2.2, 31.61], [-7.83, -1.38, 30.78], [-3.29, 0.88, 29.95], [-5.56, -0.32, 30.02], [-0.96, -0.39, 30.17], [-14.0, 0.03, 40.52], [-1.65, 3.46, 40.52], [-11.73, -1.02, 40.76], [-14.89, -2.43, 40.11], [-17.77, -1.64, 39.07], [-13.2, 0.4, 38.28], [-15.55, -0.64, 38.2], [-10.91, -0.65, 38.16], [-17.76, -1.63, 36.57], [-13.12, -1.63, 36.58], [-15.41, -2.66, 36.52], [-10.8, -0.59, 35.73], [-13.67, 0.19, 34.94], [-16.8, -1.19, 34.18], [-11.34, 1.24, 34.08], [-14.43, -2.22, 34.08], [-13.56, 0.26, 32.46], [-16.67, -3.23, 32.59], [-11.24, -0.79, 32.41], [-14.39, -2.2, 31.61], [-17.29, -1.35, 30.92], [-12.49, 0.69, 29.98], [-15.11, -0.52, 30.02], [-10.26, -0.43, 30.17], [-6.24, 3.49, 40.52], [-9.42, 0.0, 40.52], [-3.97, 2.43, 40.76], [-7.13, 1.02, 40.11], [-10.0, 1.82, 39.07], [-5.43, 3.86, 38.28], [-7.79, 2.81, 38.2], [-3.14, 2.8, 38.16], [-9.99, 1.83, 36.57], [-5.35, 1.83, 36.58], [-7.65, 0.8, 36.52], [-3.03, 2.87, 35.73], [-5.9, 3.65, 34.94], [-9.03, 2.26, 34.18], [-3.59, 4.7, 34.1], [-6.69, 1.22, 34.13], [-5.82, 3.67, 32.51], [-8.88, 0.26, 32.51], [-3.46, 2.68, 32.35], [-6.61, 1.28, 31.67], [-9.44, 2.08, 30.68], [-4.74, 4.07, 29.77], [-7.14, 3.08, 30.0], [-2.45, 3.21, 30.12]], "largest_force_eV_per_A": 0.038}, "notes_on_the_results": {"warnings": ["The joined cell has rearranged, moving an atom of Sn in Cu₂CdSnTe₄ by 1.3 Å, and another search could end elsewhere.", "The crystals have begun to react or mix, and the values include that. These atoms have lost at least half of their shortest bonds to their own crystal, and are bonded to the other: 1 Te of Cu₂CdSnTe₄ (from Sn to Ge)."]}, "run_times": ["structure search with the learned potential PET-MAD and D3 (192 atoms): 569 s on 16 vCPUs (AMD EPYC).", "r²SCAN+rVV10 potentials and edges of a bulk crystal in our DFT code (8 atoms): 8 s on 16 vCPUs (AMD EPYC).", "HSE06 band edges of a bulk crystal in our DFT code (8 atoms): 22 s on 16 vCPUs (Intel Xeon).", "r²SCAN+rVV10 relaxation of a slab in our DFT code, 7 runs (96 to 192 atoms): 188 to 3,851 s each on 16 vCPUs (Intel Xeon).", "r²SCAN+rVV10 single point of a slab in our DFT code, 3 runs (192 atoms): 409 to 702 s each on 60 vCPUs (AMD EPYC, Intel Xeon).", "r²SCAN+rVV10 single point of a slab in our DFT code, 4 runs (96 atoms): 91 to 401 s each on 16 vCPUs (AMD EPYC, Intel Xeon)."]}